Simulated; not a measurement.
{"reaction": "IrF6 + H2O2 → Ir(OOH)F5 + HF", "what": "Protolysis in the gas: the OOH of H2O2 takes the place of F on Ir, and that leaves with its H.", "about": "One reaction of two uncharged molecules in the gas. The first is a precursor for atomic layer or chemical vapour deposition, a fragment of one or the product of its earlier exchanges, and the other a co-reactant, etchant, by-product or radical that it may meet. Such reactions run where doses overlap, and are only analogues of those on a surface. The reaction was listed by rule, so the same pair may react faster in another way, and its molecules may never have been made. Each is taken as a monomer, though some, such as BH3 and many of Al's, dimerise. Formulas show which atoms are joined, and no multiple bonds.", "method": {"program": "PySCF 2.15.1, in Gaussian basis sets with density fitting. Elements beyond Kr have scalar-relativistic core potentials, and lighter ones no relativity.", "search": "The learned potential OrbMol-v2 searched each molecule's shapes, conformers and spins. It sought the path from random guesses with the bonds half made, and by drawing the free molecules together, and followed each saddle down on both sides. Isomers of one complex are taken to interconvert freely.", "structures": "The lowest few forms of each molecule and the lowest path's saddles were relaxed in ωB97X-D3(BJ), in def2-TZVP with def2-SVP on C and H. So were that path's intermediates, and the reactants' complex and the deepest one where the potential binds them by over 34 kJ/mol, in one whole spin. That functional also gave the harmonic vibrations (by finite differences), the dipoles, the Mayer bond orders and the Hirshfeld charges, whose free atoms are spherical, spin-restricted Hartree–Fock ones.", "energies": "Single points on those structures in def2-TZVPD, with no counterpoise correction. ωB97M-V is the main method, and each molecule has the spin that is lowest in it. Open shells are unrestricted, and so is a singlet saddle, pair's complex or molecule with a partly filled d shell, where ωB97X-D3(BJ) finds that lower. Those states were tested for stability only in that functional, from which the others start. The d⁰ molecules of Cr, Ru and Os were tested too, unless a doubt says otherwise, but are taken as open shells only where all four functionals prefer that by 8 kJ/mol or more, since exact exchange favours it. Other singlet molecules are restricted and untested. r²SCAN has no exact exchange, and usually puts barriers too low. Spin–orbit coupling is left out, but for the levels of free O, OH and halogen atoms, which are from separate first-order PBE0 runs in our DFT code.", "thermal_terms": "Ideal gases at 1 bar, of rigid rotors with unscaled harmonic vibrations, each in one conformer. The entropy of modes under about 100 cm⁻¹ is damped by Grimme's formula. All the methods share these terms.", "rates": "Transition-state theory from the free reactants over each saddle, with Eckart's tunnelling. That is in series with their meeting, as hard spheres 5 Å across, and with the products' parting, by detailed balance with such a meeting (or for a single product, with its falling apart at kT/h). They're forward rates, in the limit of high pressure, with any complex in a steady state. An error of 10 kJ/mol changes one eightfold at 300 °C. The shared entropies' error can be tenfold too, and isn't in the spread."}, "known_errors": ["Against measurements on small molecules, ωB97M-V missed three of our five marks. Its reaction enthalpies are off by 7 kJ/mol on average (8%) in 27 cases with no transition metal, which passed, and by 20 (24%) in 14 with one, which missed. Its 16 rates of abstraction are off threefold on average, which passed. Its 12 other rates are off twentyfold, and their changes between like cases by 106%, which missed. The worst are its only two of transition metals: Ti(NMe2)4 with NH3 is ten million times too slow, for no known reason, and Fe(CO)4 with H2, which changes spin, 20,000 times too fast. Its 20 activation energies are off by 7 kJ/mol (42%), which missed. In that order CCSD(T), which lacks that Ti case, is off by 6%, 16%, elevenfold, eightfold and 21%. Four more cases have no calculated rate. Nearly all the rates are of silanes and germanes, and none is of Mo, W, Ru, Rh or Ir, nor of an exchange between centres, a silylation, an addition to an oxo or a transfer of O.", "In 47 random cases with a rate, most of them small, a separate search from other random starts gave one over ten times higher in 1 (2%), by 300,000 times, and over ten times lower in 2.", "DFT refines only the potential's lowest saddle for a stage, unless that fails. "], "molecules": {"IrF6": {"spin": "quartet", "reacting_bonds": ["Ir–F 1.83 Å, order 0.96"], "charges_e": ["Ir +0.87"], "dipole_D": 0.0, "symmetry_number": 24}, "H2O2": {"spin": "singlet", "reacting_bonds": ["H–O 0.97 Å, order 0.98"], "dipole_D": 1.85, "symmetry_number": 2}, "Ir(OOH)F5": {"spin": "doublet", "other_spins_over_it_kJ_mol": {"quartet": {"ωB97M-V": 11.9, "PW6B95-D3(BJ)": 13.3, "PBE0-D3(BJ)": 14.1, "r²SCAN-D4": 20.4}}, "reacting_bonds": ["Ir–O 2.04 Å, order 0.58; summed over that group's 2 donor atoms, 0.64"], "charges_e": ["Ir +0.70"], "dipole_D": 3.82, "symmetry_number": 1}, "HF": {"spin": "singlet", "reacting_bonds": ["H–F 0.93 Å, order 0.97"], "dipole_D": 1.9, "symmetry_number": 1}}, "reaction_enthalpy_at_298_K_kJ_mol": {"ωB97M-V": -99.8, "PW6B95-D3(BJ)": -88.7, "PBE0-D3(BJ)": -83.5, "r²SCAN-D4": -49.6, "range": "50.2 kJ/mol, 62% of their mean size", "signs": "agree"}, "of_which_zero_point_kJ_mol": -7.6, "reaction_entropy_at_298_K_J_mol_K": -8.3, "ωB97M-V_reaction_free_energy_at_1_bar_kJ_mol": {"100 °C": -96.5, "200 °C": -95.6, "300 °C": -94.8, "400 °C": -94.1}, "paths": [{"whole_spin": "doublet", "tries": 310, "path": "The lowest found, which DFT didn't confirm whole, so it has no rate. A lower one may exist.", "stages": [{"no_saddle_in_DFT": "The potential has one between the reactants' complex and the products' complex. DFT converged one from it, but its descents didn't reach those minima.", "electronic_energy_of_the_potentials_saddle_over_the_free_reactants_kJ_mol": {"ωB97M-V": 70.4, "PW6B95-D3(BJ)": 85.5, "PBE0-D3(BJ)": 98.1, "r²SCAN-D4": 117.3, "range": "46.9 kJ/mol, 51% of their mean size", "signs": "agree"}}]}, {"whole_spin": "quartet", "tries": 264, "path": "The lowest found. A lower one may exist.", "stages": [{"saddle_between": "the reactants' complex and the products' complex, by descents in DFT", "imaginary_mode_cm-1": "163i", "enthalpy_over_the_free_reactants_at_298_K_kJ_mol": {"ωB97M-V": -10.3, "PW6B95-D3(BJ)": 3.4, "PBE0-D3(BJ)": 16.3, "r²SCAN-D4": 47.7, "range": "58.0 kJ/mol, 299% of their mean size", "signs": "differ"}, "of_which_zero_point_kJ_mol": -2.8, "entropy_at_298_K_J_mol_K": -120.5, "parting": ["Ir–F 2.51 Å, order 0.16", "H–O 1.95 Å, order 0.02"], "forming": ["Ir–O 2.73 Å, order 0.14; summed over that group's 2 donor atoms, 0.16", "H–F 0.94 Å, order 0.92"], "charge_on_the_first_reactants_atoms_e": -0.26, "spin_on_them": 1.99, "structure_Å": "Ir 0.00 0.00 0.00; F -1.77 -0.76 0.13; F 0.70 -1.65 0.38; F 1.16 -0.76 -2.09; F -0.14 0.45 1.77; F -0.75 1.59 -0.52; F 1.71 0.75 -0.05; O -1.23 -0.28 -2.42; H 0.60 -0.81 -2.84; O -2.46 -0.65 -2.27; H -2.54 -0.76 -1.27"}], "lowest_complexes_found": [{"what": "the reactants' complex", "enthalpy_over_the_free_reactants_at_298_K_kJ_mol": {"ωB97M-V": -124.0, "PW6B95-D3(BJ)": -104.9, "PBE0-D3(BJ)": -106.8, "r²SCAN-D4": -67.7, "range": "56.3 kJ/mol, 56% of their mean size", "signs": "agree"}, "entropy_at_298_K_J_mol_K": -141.6, "parting": ["Ir–F 1.99 Å, order 0.52", "H–O 1.10 Å, order 0.70"], "forming": ["Ir–O 3.77 Å, order 0.00", "H–F 1.29 Å, order 0.31"], "other_bonds_between_the_two": ["F–H 1.29 Å, order 0.30"], "charge_on_the_first_reactants_atoms_e": -0.36, "spin_on_them": 2.0}]}], "rates": {"whole_spin": "quartet", "°C": [100, 200, 300, 400], "log10_rate_constant_cm3_per_molecule_and_s": {"ωB97M-V": [-11.3, -11.5, -11.6, -11.6], "PW6B95-D3(BJ)": [-13.3, -13.0, -12.8, -12.7], "PBE0-D3(BJ)": [-15.1, -14.4, -14.0, -13.7], "r²SCAN-D4": [-19.4, -17.9, -16.8, -16.1], "range": [8.1, 6.4, 5.2, 4.5]}, "ωB97M-V_log10_chance_per_collision": [-1.9, -2.2, -2.3, -2.3], "ωB97M-V_limited_at_300_°C_by": "a saddle", "ωB97M-V_tunnelling_factor_at_the_highest_saddle": [1.0, 1.0, 1.0, 1.0]}, "doubts": ["An open 5d shell has strong spin–orbit coupling, which is left out, and can move these energies by tens of kJ/mol.", "Some of these results are doubtful; see the notes after them."], "notes_on_the_results": {"doubts": ["Ir(OOH)F5 mixes spins (⟨S²⟩ is 1.68 in ωB97M-V, for 0.75), so one determinant describes it poorly, and nothing was projected out.", "The rate is the quartet path's, which the products in their lowest spins can reach only by a change of spin. That crossing wasn't calculated, and can make it far slower, unless they can first form in that spin at little cost.", "Its highest saddle lies below the free reactants in electronic energy, where transition-state theory overstates the rate. No barrier was sought on the way into the complex before it."]}, "run_times": ["search over shapes, conformers and spins, with the learned potential OrbMol-v2, 4 runs (2 to 9 atoms): 12 to 49 s each on 4 vCPUs (AMD EPYC, Intel Xeon).", "ωB97X-D3(BJ) relaxations and vibrations, and single points in four functionals, in PySCF (7 atoms): 3,245 s on 16 vCPUs (AMD EPYC).", "ωB97X-D3(BJ) relaxations and vibrations, and single points in four functionals, in PySCF, 2 runs (2 to 4 atoms): 10 to 23 s each on 4 vCPUs (AMD EPYC).", "ωB97X-D3(BJ) relaxations and vibrations, and single points in four functionals, in PySCF (9 atoms): 2,906 s on 8 vCPUs (AMD EPYC).", "search for a reaction's path, with the learned potential OrbMol-v2, 4 runs (11 atoms): 432 to 845 s each on 16 vCPUs (AMD EPYC).", "ωB97X-D3(BJ) saddle search and vibrations, and single points in four functionals, in PySCF, 2 runs (11 atoms): 7,295 to 24,351 s each on 16 vCPUs (AMD EPYC, Intel Xeon).", "ωB97X-D3(BJ) relaxation of a complex, its vibrations, and single points in four functionals, in PySCF (11 atoms): 1,931 s on 16 vCPUs (Intel Xeon)."]}